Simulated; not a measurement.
{"property": "nucleation of a metal on a surface: a small cluster, flat against heaped", "metal": "Pd", "atoms": 3, "substrate": "bare wurtzite ZnO(10-10)", "series": ["Pd clusters on bare wurtzite ZnO(10-10), by the number of atoms", "Clusters of 3 atoms on bare wurtzite ZnO(10-10), by the metal", "Clusters of 3 Pd atoms, by the substrate"], "slab": "The slab was cut from the bulk crystal, with 4 bilayers, of which the lowest 2 are held. Its back is bare and relaxed. Its cell has 128 atoms.", "method": "Plane-wave PAW DFT, with a dipole correction, a 2×2 k-mesh shifted off Γ and 0.03 eV of Gaussian smearing, from which the energies are extrapolated to none. r²SCAN+rVV10 (cutoff 570 eV) chose the structures. PBEsol (510 eV) and rev-vdW-DF2 (510 eV) relaxed those again wherever they give a value, with no wider search. All are on r²SCAN+rVV10's lattice. In the DFT code each final energy had a search for lower electronic states with collinear spins, which doesn't try every magnetic order. There is no spin–orbit, zero-point or thermal term, and no vibrations were calculated. The free atom is in each method's lowest state, which needn't be the real atom's.", "search": "The learned potentials PET-MAD-S v1.6.0 and PET-OMat-S v1.0.0 (with D3) and a third one relaxed 370 random, grown and altered starts, and any that split or came within 4.3 Å of its periodic image was dropped. r²SCAN+rVV10 at 450 eV on a 1×1 k-mesh shifted off Γ began to relax 15 of their low structures, and went on with 6, of which 3 had the full settings. A potential also chose some of the relaxations' steps, but every structure here ends on DFT's own forces (at most 0.06 eV/Å, or 0.08 in the other relaxed methods).", "definitions": "A cluster is heaped if an atom sits on top of others, or stands over 1.2 Å above one and clearly further from the slab, so an upright one counts. Any other is called flat, and can be tilted, puckered or even three-dimensional. Either may be a saddle. One under which a bond of the slab has parted counts apart, as reacted. Reactions, alloying and defects weren't searched for. But for their difference, the energies are of the lower of flat and heaped, and a positive binding is a gain.", "known_errors": "This method missed our own marks against measurements. In r²SCAN+rVV10, dimers' binding on metals had a median error of 47% (0.09 eV; always guessing the measured median gives 34%), too strong in 6 of 14, with the right sign in 10 of 11 changes over 0.1 eV. Lone atoms' binding, nearly all on metals, had a median error of 26% (0.53 eV; always guessing the measured median gives 15%), too strong in 21 of 26, with the right sign in 48 of 62 changes over 0.1 eV. Whether the flat cluster of six is the lower gave the observed wetting in 50 of 59 pairs, and wrongly said 'wets' in 9 and 'does not wet' in 0, while guessing that metals alone are wetted gets 50. No nitride, silica or passivated face was among these. A search of twice the effort from another seed, on 25 random pairs of this sort, ended over 0.1 eV lower for 8 of 129 structures and as much higher for 1 (by at most 1.2 eV, or 11% of that one's binding against free atoms). It found 6 forms that the first hadn't, and missed 3. With a denser mesh (and a metal one layer thicker) or a wider sheet, the binding per atom of 12 clusters of four against free atoms moved by at most 0.09 eV (2%). Heaped less flat moved by at most 0.11 eV (10% of its mean size), but for one case whose new search missed the lowest heap, by 2.0 eV.", "doubts": ["Bulk Pd is magnetic in r²SCAN+rVV10, which the real metal isn't."], "energies_eV": {"heaped less flat, for the whole cluster (positive if flat is lower)": {"r²SCAN+rVV10": 1.24, "PBEsol": 1.07, "rev-vdW-DF2": 1.02}, "binding per atom, against lone adatoms": {"r²SCAN+rVV10": 0.66, "PBEsol": 0.71, "rev-vdW-DF2": 0.57}, "binding of the last atom, against a lone adatom": {"r²SCAN+rVV10": 1.3, "PBEsol": 1.49, "rev-vdW-DF2": 1.22}, "energy per atom over the bulk metal": {"r²SCAN+rVV10": 1.55, "PBEsol": 1.67, "rev-vdW-DF2": 1.49}, "binding per atom, against free atoms": {"r²SCAN+rVV10": 2.89, "PBEsol": 2.77, "rev-vdW-DF2": 2.53}}, "agreement_on_the_sign": {"heaped less flat, for the whole cluster (positive if flat is lower)": "all 3 methods agree", "binding per atom, against lone adatoms": "all 3 methods agree"}, "structures_in_r²SCAN+rVV10": {"surface_cell_ang": [[12.9, 0.0], [0.0, 10.39]], "flat": {"shape": "planar", "raised_atoms": 0, "distances_between_neighbours_ang": [2.57, 2.59, 2.59], "each_atom's_nearest_in_the_slab_ang": ["O 2.12", "Zn 2.58, Zn 2.58", "O 2.12"], "heights_over_the_clean_slab's_highest_atom_but_H_ang": [1.61, 2.11, 1.61], "largest_move_of_a_slab_atom_but_H_ang": 0.41, "bader_charge_e": 0.18, "atoms'_Hirshfeld_moments_muB": [0.7, 0.4, 0.7], "moment_of_the_cell_muB": 2.0, "highest_filled_and_lowest_empty_level_on_the_mesh_from_the_vacuum_eV": [-5.09, -4.54], "binding_within_the_cluster_lifted_off_and_frozen_eV": 4.11, "binding_of_that_frozen_cluster_to_the_slab_eV": 4.55, "distance_to_its_periodic_image_ang": 8.3, "atoms_from_its_middle_ang": ["Pd -1.28 -0.73 -0.17", "Pd 0.00 1.46 0.33", "Pd 1.28 -0.73 -0.17"], "nearest_slab_atoms_ang": ["O -1.62 -2.05 -1.78", "O 1.62 -2.05 -1.78", "Zn 1.52 1.28 -1.75", "Zn -1.52 1.28 -1.75", "Zn 0.00 -1.32 -2.70", "O -1.61 3.18 -1.78", "O 1.61 3.18 -1.78", "Zn -3.25 -1.34 -2.64", "Zn 3.26 -1.34 -2.64", "O 0.00 0.60 -2.87"]}, "heaped": {"shape": "planar", "raised_atoms": 1, "distances_between_neighbours_ang": [2.42, 2.5, 2.65], "each_atom's_nearest_in_the_slab_ang": ["O 2.16, Zn 2.43", "O 2.24, Zn 2.51", "Zn 4.15"], "heights_over_the_clean_slab's_highest_atom_but_H_ang": [1.97, 1.7, 3.9], "largest_move_of_a_slab_atom_but_H_ang": 0.27, "bader_charge_e": 0.09, "atoms'_Hirshfeld_moments_muB": [-0.1, 0.3, -0.2], "moment_of_the_cell_muB": 0.0, "highest_filled_and_lowest_empty_level_on_the_mesh_from_the_vacuum_eV": [-4.96, -4.34], "binding_within_the_cluster_lifted_off_and_frozen_eV": 4.18, "binding_of_that_frozen_cluster_to_the_slab_eV": 3.24, "distance_to_its_periodic_image_ang": 7.8, "atoms_from_its_middle_ang": ["Pd 0.00 1.36 -0.56", "Pd -0.01 -1.28 -0.82", "Pd 0.01 -0.09 1.38"], "nearest_slab_atoms_ang": ["O -0.01 2.30 -2.50", "O -0.02 -2.79 -2.47", "Zn -0.02 0.32 -2.75", "Zn 1.64 -2.20 -3.35", "Zn -1.67 -2.20 -3.35", "O 1.64 -0.26 -3.59", "O -1.67 -0.26 -3.59"]}}, "lone_adatom": {"binding_against_the_free_atom_eV": {"r²SCAN+rVV10": 2.22, "PBEsol": 2.07, "rev-vdW-DF2": 1.96}, "in_r²SCAN+rVV10": {"each_atom's_nearest_in_the_slab_ang": ["O 2.05"], "heights_over_the_clean_slab's_highest_atom_but_H_ang": [1.57], "largest_move_of_a_slab_atom_but_H_ang": 0.38, "bader_charge_e": 0.07, "atoms'_Hirshfeld_moments_muB": [0.0], "moment_of_the_cell_muB": 0.0, "highest_filled_and_lowest_empty_level_on_the_mesh_from_the_vacuum_eV": [-5.11, -3.96]}}, "free_atom's_unpaired_electrons": {"r²SCAN+rVV10": 0.0, "PBEsol": 0.0, "rev-vdW-DF2": 0.0, "HSE06+D3(BJ)": 0.0}, "bulk_metal_cohesive_energy_eV": {"r²SCAN+rVV10": 4.44, "PBEsol": 4.44, "rev-vdW-DF2": 4.02}, "clean_slab_in_r²SCAN+rVV10": {"band_edges_from_the_vacuum_on_a_2x2_mesh_through_Gamma_eV": [-5.91, -4.65]}, "other_runs": "Those of the lone adatom, the clean slab and the other references are in this pair's record of two atoms, and each smaller cluster's in its own.", "run_times": ["relaxations with a learned potential, and not DFT, 4 runs (131 atoms): 1 to 13 s each on one shared H100.", "search for a cluster's structures on the learned potential PET-MAD-S v1.6.0 (131 atoms): 613 s on 8 vCPUs (AMD EPYC).", "search for a cluster's structures on the learned potential PET-OMat-S v1.0.0 (131 atoms): 407 s on 8 vCPUs (Intel Xeon).", "r²SCAN+rVV10 points of a first look at a cluster, in the DFT code, 6 runs (131 atoms): 143 to 322 s each on 8 vCPUs (AMD EPYC, AMD EPYC 9755).", "r²SCAN+rVV10 points of a first look at a cluster (first steps chosen on PET-MAD-S v1.6.0, corrected to them), in the DFT code, 4 runs (131 atoms): 200 to 498 s each on 8 vCPUs (AMD EPYC, AMD EPYC 9755, Intel Xeon).", "r²SCAN+rVV10 points of a first look at a cluster (first steps chosen on PET-OMat-S v1.0.0, corrected to them), in the DFT code, 5 runs (131 atoms): 143 to 1,060 s each on 8 vCPUs (AMD EPYC, Intel Xeon).", "r²SCAN+rVV10 points that relax a cluster (first steps chosen on PET-OMat-S v1.0.0, corrected to them), in the DFT code, 3 runs (131 atoms): 1,436 to 4,201 s each on 8 vCPUs (Intel Xeon).", "r²SCAN+rVV10 points that relax a cluster (first steps chosen on PET-MAD-S v1.6.0, corrected to them), in the DFT code, 2 runs (131 atoms): 130 to 402 s each on 8 vCPUs (AMD EPYC, Intel Xeon).", "r²SCAN+rVV10 points that relax a cluster, with the search for lower states (first steps chosen on PET-MAD-S v1.6.0, corrected to them), in the DFT code, 2 runs (131 atoms): 841 to 2,442 s each on 16 vCPUs (AMD EPYC, Intel Xeon).", "r²SCAN+rVV10 points that relax a cluster, with the search for lower states (first steps chosen on PET-OMat-S v1.0.0, corrected to them), in the DFT code (131 atoms): 2,231 s on 16 vCPUs (AMD EPYC).", "PBEsol points that relax a cluster, with the search for lower states (first steps chosen on PET-MAD-S v1.6.0, corrected to them), in the DFT code, 2 runs (131 atoms): 390 to 461 s each on 16 vCPUs (AMD EPYC).", "rev-vdW-DF2 points that relax a cluster, with the search for lower states (first steps chosen on PET-MAD-S v1.6.0, corrected to them), in the DFT code, 2 runs (131 atoms): 438 to 504 s each on 16 vCPUs (AMD EPYC).", "r²SCAN+rVV10 single points of a cluster lifted off its slab, with the search for lower states, in the DFT code, 2 runs (3 atoms): 471 to 579 s each on 8 vCPUs (Intel Xeon)."]}